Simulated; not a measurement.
{"reaction": "HF + Si(CH3)(OSiH3)3 → CH4 + SiF(OSiH3)3", "site": "Si(CH3)(OSiH3)3 stands for a methyl. The surface is a low-k SiOCH.", "what": "Exchange. It breaks H–F and Si–C, and makes H–C and Si–F.", "about": "In area-selective deposition, unwanted growth often starts at a few sites or flaws of the surface that should stay bare. This is one first reaction at such a site, of a precursor, a fragment of one, an inhibitor, a co-reactant or a by-product. The second reactant is a small molecule that stands for one site of a surface, and its other groups only cap the bonds that would go on into the solid. It's free in the gas, so it lacks the solid's stiffness, crowding and neighbouring sites, and a cap that bends round and binds can set a value or a trend. Each molecule is taken as a monomer, though some dimerise, as many of Al's do. The entropies and rates are those of two free molecules, so they don't give a chance of sticking to a surface. The reaction was listed by rule, so the same pair may react faster in another way, and its molecules may never have been made. A complex may be held by a cap, and needn't be the lowest. Formulas show which atoms were joined at the start, and no multiple bonds.", "method": {"program": "PySCF 2.15.1, in Gaussian basis sets with density fitting. Elements beyond Kr have scalar-relativistic core potentials, and lighter ones no relativity.", "search": "The learned potential OrbMol-v2 searched each molecule's shapes, conformers and spins. It sought the path from random guesses with the bonds half made, and by drawing the free molecules together, and followed each saddle down on both sides. Isomers of one complex are taken to interconvert freely.", "structures": "The lowest few forms of each molecule and the lowest path's saddles were relaxed in ωB97X-D3(BJ), in def2-TZVP with def2-SVP on C and H. So were that path's intermediates, and the reactants' complex and the deepest one where the potential binds them by over 34 kJ/mol, in one whole spin. That functional also gave the harmonic vibrations (by finite differences), the dipoles, the Mayer bond orders and the Hirshfeld charges, whose free atoms are spherical, spin-restricted Hartree–Fock ones.", "energies": "Single points on those structures in def2-TZVPD, with no counterpoise correction. ωB97M-V is the main method, and each molecule has the spin that is lowest in it. Open shells are unrestricted, and so is a singlet saddle, pair's complex or molecule with a partly filled d shell, where ωB97X-D3(BJ) finds that lower. Those states were tested for stability only in that functional, from which the others start. The d⁰ molecules of Cr, Ru and Os were tested too, unless a doubt says otherwise, but are taken as open shells only where all four functionals prefer that by 8 kJ/mol or more, since exact exchange favours it. Other singlet molecules are restricted and untested. r²SCAN has no exact exchange, and usually puts barriers too low. Spin–orbit coupling is left out, but for the levels of free O, OH and halogen atoms, which are from separate first-order PBE0 runs in our DFT code.", "CCSD(T)": "On restricted Hartree–Fock orbitals with a frozen core, in def2-TZVPP, plus MP2's change on going to def2-QZVPP. It isn't extrapolated to a complete basis. Transition metals' outer s and p shells, and the d shells of Ga to Br and In to I, are correlated in these valence bases with no counterpoise correction, which overbinds their saddles and complexes (by up to 26 kJ/mol, or 39%, in a few tests in MP2).", "thermal_terms": "Ideal gases at 1 bar, of rigid rotors with unscaled harmonic vibrations, each in one conformer. The entropy of modes under about 100 cm⁻¹ is damped by Grimme's formula. All the methods share these terms.", "rates": "Transition-state theory from the free reactants over each saddle, with Eckart's tunnelling. That is in series with their meeting, as hard spheres 5 Å across, and with the products' parting, by detailed balance with such a meeting (or for a single product, with its falling apart at kT/h). They're forward rates, in the limit of high pressure, with any complex in a steady state. An error of 10 kJ/mol changes one eightfold at 300 °C. The shared entropies' error can be tenfold too, and isn't in the spread."}, "known_errors": ["Against measurements on small molecules, ωB97M-V missed three of our five marks. Its reaction enthalpies are off by 7 kJ/mol on average (8%) in 27 cases with no transition metal, which passed, and by 20 (24%) in 14 with one, which missed. Its 16 rates of abstraction are off threefold on average, which passed. Its 12 other rates are off twentyfold, and their changes between like cases by 106%, which missed. The worst are its only two of transition metals: Ti(NMe2)4 with NH3 is ten million times too slow, for no known reason, and Fe(CO)4 with H2, which changes spin, 20,000 times too fast. Its 20 activation energies are off by 7 kJ/mol (42%), which missed. In that order CCSD(T), which lacks that Ti case, is off by 6%, 16%, elevenfold, eightfold and 21%. Four more cases have no calculated rate. Nearly all the rates are of silanes and germanes, and none is of Mo, W, Ru, Rh or Ir, nor of an exchange between centres, a silylation, an addition to an oxo or a transfer of O.", "In 47 random cases with a rate, most of them small, a separate search from other random starts gave one over ten times higher in 1 (2%), by 300,000 times, and over ten times lower in 2.", "DFT refines only the potential's lowest saddle for a stage, unless that fails. ", "No site's model was checked against a measurement on a surface. So a small difference between two sites may be chance."], "molecules": {"HF": {"spin": "singlet", "reacting_bonds": ["H–F 0.93 Å, order 0.97"], "dipole_D": 1.9, "symmetry_number": 1}, "Si(CH3)(OSiH3)3": {"spin": "singlet", "reacting_bonds": ["Si–C 1.84 Å, order 1.22"], "charges_e": ["Si +0.57"], "dipole_D": 0.15, "symmetry_number": 3}, "CH4": {"spin": "singlet", "reacting_bonds": ["H–C 1.10 Å, order 1.00"], "dipole_D": 0.0, "symmetry_number": 12}, "SiF(OSiH3)3": {"spin": "singlet", "reacting_bonds": ["Si–F 1.58 Å, order 1.22"], "charges_e": ["Si +0.63"], "dipole_D": 2.32, "symmetry_number": 3}}, "reaction_enthalpy_at_298_K_kJ_mol": {"ωB97M-V": -143.6, "PW6B95-D3(BJ)": -146.1, "PBE0-D3(BJ)": -136.7, "r²SCAN-D4": -150.4, "CCSD(T)": -147.4, "range": "13.7 kJ/mol, 9% of their mean size", "signs": "agree"}, "of_which_zero_point_kJ_mol": 3.6, "reaction_entropy_at_298_K_J_mol_K": 2.1, "ωB97M-V_reaction_free_energy_at_1_bar_kJ_mol": {"100 °C": -144.2, "200 °C": -143.8, "300 °C": -143.1, "400 °C": -142.2}, "paths": [{"whole_spin": "singlet", "tries": 224, "path": "The lowest found. A lower one may exist.", "stages": [{"saddle_between": "the reactants' complex and the products' complex, by descents on the potential, whose saddle is like this one", "imaginary_mode_cm-1": "768i", "enthalpy_over_the_free_reactants_at_298_K_kJ_mol": {"ωB97M-V": 135.2, "PW6B95-D3(BJ)": 135.3, "PBE0-D3(BJ)": 133.1, "r²SCAN-D4": 117.7, "CCSD(T)": 150.2, "range": "32.5 kJ/mol, 24% of their mean size", "signs": "agree"}, "of_which_zero_point_kJ_mol": 2.2, "entropy_at_298_K_J_mol_K": -157.5, "parting": ["H–F 1.27 Å, order 0.30", "Si–C 2.10 Å, order 0.64"], "forming": ["H–C 1.27 Å, order 0.51", "Si–F 2.07 Å, order 0.42"], "other_bonds_between_the_two": ["H–Si 1.80 Å, order 0.17"], "charge_on_the_first_reactants_atoms_e": -0.09, "structure_Å": "F 0.00 0.00 0.00; H 0.05 1.08 0.67; C 0.23 2.26 1.11; H -0.35 3.12 0.74; H 1.21 2.57 1.50; H -0.34 1.83 1.95; Si 0.88 1.69 -0.81; O 2.22 0.79 -0.88; Si 2.58 -0.82 -0.65; H 2.47 -1.18 0.78; H 3.99 -0.97 -1.08; H 1.72 -1.68 -1.49; O -0.29 1.62 -1.92; Si -1.45 0.52 -2.33; H -2.06 1.02 -3.59; H -0.88 -0.82 -2.57; H -2.50 0.46 -1.28; O 1.49 3.20 -1.03; Si 3.04 3.73 -1.12; H 3.77 3.39 0.13; H 2.99 5.20 -1.27; H 3.74 3.13 -2.28"}]}], "rates": {"°C": [100, 200, 300, 400], "log10_rate_constant_cm3_per_molecule_and_s": {"ωB97M-V": [-33.3, -29.2, -26.4, -24.4], "PW6B95-D3(BJ)": [-33.4, -29.2, -26.4, -24.4], "PBE0-D3(BJ)": [-33.0, -28.9, -26.2, -24.3], "r²SCAN-D4": [-30.9, -27.2, -24.8, -23.1], "CCSD(T)": [-35.4, -30.8, -27.8, -25.6], "range": [4.5, 3.6, 3.0, 2.5]}, "ωB97M-V_log10_chance_per_collision": [-24.0, -19.9, -17.2, -15.3], "ωB97M-V_limited_at_300_°C_by": "a saddle", "ωB97M-V_tunnelling_factor_at_the_highest_saddle": [1.5, 1.3, 1.2, 1.1]}, "run_times": ["search over shapes, conformers and spins, with the learned potential OrbMol-v2, 4 runs (2 to 20 atoms): 9 to 109 s each on 4 vCPUs (AMD EPYC, Intel Xeon).", "ωB97X-D3(BJ) relaxations and vibrations, and single points in four functionals, in PySCF, 2 runs (2 to 5 atoms): 10 to 15 s each on 4 vCPUs (AMD EPYC).", "ωB97X-D3(BJ) relaxations and vibrations, and single points in four functionals, in PySCF, 2 runs (17 to 20 atoms): 697 to 857 s each on 16 vCPUs (AMD EPYC).", "search for a reaction's path, with the learned potential OrbMol-v2, 2 runs (22 atoms): 478 to 772 s each on 16 vCPUs (AMD EPYC, Intel Xeon).", "ωB97X-D3(BJ) saddle search and vibrations, and single points in four functionals, in PySCF (22 atoms): 1,847 s on 16 vCPUs (Intel Xeon).", "CCSD(T) in a triple-zeta basis, and MP2 in that and a quadruple-zeta one, in PySCF, 3 runs (17 to 22 atoms): 2,596 to 6,911 s each on 32 vCPUs (AMD EPYC).", "CCSD(T) in a triple-zeta basis, and MP2 in that and a quadruple-zeta one, in PySCF, 2 runs (2 to 5 atoms): 4 to 7 s each on 4 vCPUs (AMD EPYC)."]}